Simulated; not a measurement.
{"material": "a (110) superlattice of perovskite BaTiO₃ and BaSnO₃, with 3 and 1 planes of cations in turn, stress-free", "wanted": "its energy against competing phases", "series": ["a (110) superlattice of perovskite BaTiO₃ and another oxide, with 3 and 1 planes of cations in turn, stress-free: that oxide changes", "a (hkl) superlattice of perovskite BaTiO₃ and BaSnO₃, with 3 and 1 planes of cations in turn, stress-free: the layers' plane changes", "a (110) superlattice of perovskite BaTiO₃ and BaSnO₃, stress-free: the number of planes of each changes"], "method": "Plane-wave PAW DFT in VASP 6.6.1 (a patched build, r10), at 0 K and without spin, in a neutral periodic cell, Ba₈Ti₆Sn₂O₂₄. It has a cutoff of 600 eV, mostly the GW potentials, a correction for Pulay stress, and 8 k-points, moved a quarter of a step off Γ. The learned potential PET-MAD searched for distortions from 34 shaken starts, and PBEsol relaxed its lowest 3 minima and went on from the lowest. Each functional relaxed the atoms and the lattice itself, and went on downhill wherever a vibration at Γ was unstable, alone or with a strain, whose stiffness was taken from the learned potential. So only distortions with this cell's period were tried. Each other phase has its own search and relaxations, in a cell and on a k-mesh of its own. HSE06's energies are for the r²SCAN+rVV10 structures, as PBEsol's on a fine k-mesh plus the hybrid's change from it on a coarse one.", "definitions": "A formula unit is that of the undoped host, BaTiO₃, with its share of any added or missing atoms. Energies have no zero-point or thermal part, and no surfaces. A cell's framework is the bonds of the cations on Ti's sites, up to 1.3 times each one's mean length. The cell counts as its phase while it keeps most of the ideal framework's bonds, gains few others, and keeps roughly its shape, so it may be tilted, distorted, or rebuilt around a dopant. Coordinations are Hoppe's effective ones. Other compounds of these elements, which weren't tried, may lie lower.", "known_errors": ["These energies have no check against measurements for such oxides.", "No superlattice has a check against measurements.", "In four cases, finer k-meshes moved these energies by up to 1.5 meV per formula unit (6% of that difference), and HSE06's by up to 4 meV (1% of that one).", "The learned potential slightly favours polar forms. Of the first 135 cells that were searched again from another seed, two ended lower, by 1 and 4 meV per formula unit. "], "a_formula_unit_could_split_into": {"perovskite BaTiO₃": 0.75, "perovskite BaSnO₃": 0.25}, "its energy over the compounds into which it could split, in meV per formula unit": {"r²SCAN+rVV10": 0.6, "PBEsol": -0.1, "LDA": 0.7, "HSE06": 0.8, "methods_agree_on_the_sign": "too close to tell"}, "each_phase_in_r²SCAN+rVV10": {"perovskite": {"space_group": "Pmm2", "a_b_c_A": [4.002, 4.002, 4.101], "volume_per_formula_unit_A3": 65.67, "mean_bond_A_and_coordination": {"Ba": [2.85, 11.9], "Ti": [1.955, 5.3], "Sn": [2.061, 6.0]}, "framework's_bonds": {"ideal": 48, "lost": 0, "new": 0}, "largest_shift_from_an_ideal_site_A": 0.18, "HSE06_gap_eV": 3.84}, "perovskite BaTiO₃": {"space_group": "R3m", "a_b_c_A": [4.005, 4.005, 4.007], "volume_per_formula_unit_A3": 64.27, "mean_bond_A_and_coordination": {"Ba": [2.829, 11.9], "Ti": [1.952, 5.1]}, "framework's_bonds": {"ideal": 24, "lost": 0, "new": 0}, "largest_shift_from_an_ideal_site_A": 0.19, "HSE06_gap_eV": 3.87}, "perovskite BaSnO₃": {"space_group": "Pm-3m", "a_b_c_A": [4.121, 4.121, 4.121], "volume_per_formula_unit_A3": 69.98, "mean_bond_A_and_coordination": {"Ba": [2.914, 12.0], "Sn": [2.06, 6.0]}, "framework's_bonds": {"ideal": 24, "lost": 0, "new": 0}, "largest_shift_from_an_ideal_site_A": 0.0, "HSE06_gap_eV": 2.63}}, "run_times": ["a search with the learned potential PET-MAD, 3 runs (20 to 40 atoms): 73 to 171 s each on 16 vCPUs (AMD EPYC, Intel Xeon).", "PBEsol relaxation in VASP, 4 runs (40 atoms): 197 to 606 s each on 32 vCPUs (AMD EPYC, Intel Xeon).", "PBEsol forces on displaced atoms in VASP, 3 runs (40 atoms): 1,838 to 3,162 s each on 32 vCPUs (AMD EPYC).", "r²SCAN+rVV10 relaxation in VASP (40 atoms): 1,909 s on 32 vCPUs (AMD EPYC).", "PBEsol permittivity and Born charges by perturbation theory in VASP, 2 runs (40 atoms): 2,035 to 5,767 s each on 32 vCPUs (AMD EPYC, Intel Xeon).", "r²SCAN+rVV10 forces on displaced atoms in VASP, 3 runs (40 atoms): 920 to 1,212 s each on 32 vCPUs (AMD EPYC).", "r²SCAN+rVV10 relaxation under constant forces in VASP (40 atoms): 1,081 s on 32 vCPUs (Intel Xeon).", "r²SCAN+rVV10 levels on a fine mesh in VASP (40 atoms): 693 s on 32 vCPUs (AMD EPYC).", "PBEsol relaxation under constant forces in VASP (40 atoms): 473 s on 32 vCPUs (AMD EPYC).", "PBEsol levels on a fine mesh in VASP, 2 runs (40 atoms): 404 to 466 s each on 32 vCPUs (AMD EPYC).", "LDA relaxation in VASP (40 atoms): 450 s on 32 vCPUs (AMD EPYC).", "LDA forces on displaced atoms in VASP (40 atoms): 1,637 s on 32 vCPUs (AMD EPYC).", "LDA permittivity and Born charges by perturbation theory in VASP (40 atoms): 2,165 s on 32 vCPUs (AMD EPYC).", "LDA relaxation under constant forces in VASP (40 atoms): 389 s on 32 vCPUs (AMD EPYC).", "LDA levels on a fine mesh in VASP (40 atoms): 247 s on 32 vCPUs (Intel Xeon).", "HSE06 single point in VASP, 3 runs (20 to 40 atoms): 410 to 783 s each on 32 vCPUs (AMD EPYC).", "dielectric-dependent hybrid single point in VASP (40 atoms): 914 s on 32 vCPUs (AMD EPYC).", "PBEsol relaxation in VASP, 7 runs (20 atoms): 140 to 409 s each on 16 vCPUs (AMD EPYC, Intel Xeon).", "PBEsol forces on displaced atoms in VASP, 4 runs (20 atoms): 578 to 845 s each on 16 vCPUs (AMD EPYC).", "r²SCAN+rVV10 relaxation in VASP, 2 runs (20 atoms): 628 to 1,662 s each on 16 vCPUs (AMD EPYC).", "PBEsol permittivity and Born charges by perturbation theory in VASP, 2 runs (20 atoms): 1,086 to 1,120 s each on 16 vCPUs (AMD EPYC, Intel Xeon).", "r²SCAN+rVV10 forces on displaced atoms in VASP, 4 runs (20 atoms): 716 to 1,218 s each on 16 vCPUs (AMD EPYC).", "LDA relaxation in VASP, 2 runs (20 atoms): 174 to 349 s each on 16 vCPUs (AMD EPYC, Intel Xeon).", "LDA forces on displaced atoms in VASP, 2 runs (20 atoms): 438 to 547 s each on 16 vCPUs (AMD EPYC).", "PBEsol levels on a fine mesh in VASP, 2 runs (20 atoms): 127 to 291 s each on 16 vCPUs (AMD EPYC, Intel Xeon)."]}